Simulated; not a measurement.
{"formula": "Hf2AlSn3", "space_group": "Amm2", "property": "Bader charges", "method": {"name": "r²SCAN, with Bader's analysis of the density", "program": "our DFT code", "known_error": "In our tests on over 100 crystals, our DFT code's and VASP's mean charges of an element differed by 0.01 e in the median, and by about 0.3 e at most, in perchlorates, where our DFT code's match a calculation with all the electrons."}, "notes": ["Sites are numbered by element in the order of the structure's list, and are given only where an element's atoms differ by 0.05 e or more.", "A Bader charge is not an oxidation state: in a salt it's usually smaller, and in an alloy it also counts how the atoms share the space.", "Our own script averages the atoms' charges, and gives any maximum of the density on a bond between two like atoms of a non-metal or metalloid to those atoms.", "Electrons between the atoms, as in an electride, count as an atom's unless the density has a maximum there.", "The values leave out spin–orbit coupling."], "structure": {"cell": {"a": 4.109, "b": 4.034, "c": 15.442}, "sites": [["Hf", "2a", 0, 0, 0], ["Hf", "2b", 0.5, 0, 0.2046], ["Al", "2a", 0, 0, 0.3504], ["Sn", "2a", 0, 0, 0.6722], ["Sn", "2b", 0.5, 0, 0.5323], ["Sn", "2b", 0.5, 0, 0.8537]], "relaxed_in": "r²SCAN", "starting_structure": "a guess, made by putting other elements into a structure that a learned potential had relaxed, and scaling its cell"}, "values": {"mean_charges_e": {"Hf": 1.21, "Al": 0.31, "Sn": -0.91}, "charges_of_unlike_sites_e": {"Sn1": -0.85, "Sn2": -0.83, "Sn3": -1.05}, "mean_basin_volumes_Å3": {"Hf": 16.7, "Al": 16.1, "Sn": 26.2}}, "ground_state": {"method": "r²SCAN", "program": "our DFT code", "energy_above_hull_meV_per_atom": 45, "magnetic_order": "none"}, "run_times": {"this_property": ["Our DFT code, r²SCAN single point with Bader charges (6 atoms, 672 k-points): 45 s on 4 vCPUs (AMD EPYC)."]}}